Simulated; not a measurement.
{"series": "Selective deposition: MoCl₅ [molybdenum pentachloride] on a layer of BuCHCH₂ [1-hexene] on each surface", "what_changes": "the surface", "about": "These values are gathered from the members' own records, and the series may have further members that aren't given here. A pair of members is compared in the methods that have both. The methods disagree on it if two put it in opposite orders, each by more than any stated margin, and it's otherwise too close to tell if one is within that margin. Signs are counted likewise. A percentage is null where the mean size is within the margin. Agreement between methods doesn't show that they're right.", "quantities": [{"quantity": "the whole precursor's adsorption energy on the layer with one molecule missing, in eV", "methods_and_checks": ["Plane-wave PAW DFT on slabs in the DFT code. Learned potentials proposed the structures, r²SCAN+rVV10 converged them, and any other method is a single point on those. Energies have no zero-point terms. Each member has the fastest of its searched reactions, by transition-state theory at 250 °C and 10 Pa, so the sort can change along the series. A product can fall back until its by-product leaves, or until a further step uses it up, which is assumed to take a second. An H atom that splits off an arriving molecule on a metal is assumed not to return. The layer is one packing in a small periodic cell, on an ideal slab, and a missing molecule repeats in every cell. A real layer has a range of gaps, and boundaries and dirt, and can spread aside to make room. A co-reactant can also change it, as by hydrolysing a silane's remaining ligands. So these numbers don't say whether a real film grows. No barrier in a layer has been checked against a measurement. Forty cases on layers were searched again, from another seed and with twice the effort. In r²SCAN+rVV10, 76 bound states moved by 0.06 eV on average (5% of the binding), and three were lower by 0.2 to 0.9 eV. 126 reactions' tops moved by 0.15 eV (13% of their mean distance from the gas's level): 12 were lower by 0.2 to 1.3 eV, and 14 higher by 0.2 to 1.0. So the fastest rate at 250 °C moved over a hundredfold on 17 of 75 faces. Both searches share their potentials and their rules for sites, and can miss the same path. These are calculated steps on ideal slabs, and no forecast of whether or where a film grows, even where the methods agree. A rule that we built on such steps called 22 of 50 published cases of selective deposition rightly (44%), where always saying “no selectivity” gets 25."], "members": [{"member": "bare Mo(110)", "r²SCAN+rVV10": -6.43, "rev-vdW-DF2": -5.98, "optB88-vdW": -6.0}, {"member": "bare W(110)", "r²SCAN+rVV10": -2.72, "rev-vdW-DF2": -2.39, "optB88-vdW": -2.44}], "agreement": {"margin": 0.1, "all methods": {"on_each_member's_sign": {"agree": 2, "disagree": 0}, "on_each_pair's_order": {"agree": 1, "disagree": 0}}, "rev-vdW-DF2 against r²SCAN+rVV10": {"on_each_member's_sign": {"agree": 2, "disagree": 0}, "on_each_pair's_order": {"agree": 1, "disagree": 0}, "mean_difference": 0.39, "mean_absolute_difference_as_percent_of_the_mean_size": 8.5, "mean_absolute_difference_in_changes_between_members_as_percent_of_their_mean_size": 3.2}, "optB88-vdW against r²SCAN+rVV10": {"on_each_member's_sign": {"agree": 2, "disagree": 0}, "on_each_pair's_order": {"agree": 1, "disagree": 0}, "mean_difference": 0.355, "mean_absolute_difference_as_percent_of_the_mean_size": 7.8, "mean_absolute_difference_in_changes_between_members_as_percent_of_their_mean_size": 4.0}}}]}